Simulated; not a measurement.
{"material": "Cmcm YSi(010) on P-3m1 SnS₂(0001)", "family": "metals on semiconductors and insulators", "design": {"substrate": "SnS2", "film": "YSi", "fit": 1}, "method": "One abrupt interface between two stoichiometric slabs in vacuum, at 0 K, with the film strained to the substrate. Indices are on the axes of each space group's standard setting. Each crystal was relaxed beforehand in r²SCAN+rVV10 in VASP. The learned potential PET-MAD ranked its faces and endings, and with D3 chose the arrangement, and but for magnetic metals and some other magnets set the film's thinning and inner displacements and each slab's far face, which DFT holds as they are. r²SCAN+rVV10 in our DFT code (PAW, 480 eV, dipole correction) relaxed up to 6 Å on each side of the interface, and the same atoms of each slab alone, for up to three pairs of endings. The values are those of the pair with the highest work of separation less the cost of its two cuts, which is the potential's less what the bare slabs gain in DFT. Band edges are those of the unstrained bulk crystals in HSE06, plus any spin–orbit shift from r²SCAN in VASP, lined up by the atoms' potentials in each slab's middle, and followed to the interface along any field there.", "check_against_measurements": {"summary": "The barriers were compared with published measurements on 249 pairs, whatever face was measured and with a pair's two barriers related by its measured gap, and were 0.45 eV off for electrons and 0.53 for holes (root mean square), with the largest misses on wide gaps. Their differences between two substrates under one metal beat predicting none, though for electrons only narrowly without the gaps of over 5 eV, but those between two metals on one substrate didn't: they were 0.44 eV off against 0.38, though 70% of those measured at 0.2 eV or more had the right sign. The works were compared with those of 62 pairs, mostly from liquid drops on ceramics or glass and then raised by 28% (the median by which the solid metals' calculated surface energies exceed their liquids' measured surface tensions), and were 0.76 J/m² too high on average, most of all on nitrides, SiC and diamond, and their differences were worse than predicting none (1.04 against 0.54 J/m²). The dipole is unchecked. Where two metals' barriers were calculated to differ by 0.65 eV or more, the measured difference was typically a third of that, so a ranking of metals is the calculation's, and may not hold in real contacts. The 25 electron barriers that were calculated at 0.6 eV or less, with 1.5 eV or more for holes, were 0.5 eV too low on average. About a fifth of the library was added after this comparison: most of its magnets, ordered alloys and semimetals, every crystal of over 24 atoms, and those with Pr, Nd or a noble gas. Eleven electron barriers with those metals, seven of them Cr's, were then 0.77 eV off, or 0.43 without Cr on BN, which was 2.2 eV too low. Three more were stopped unfinished.", "properties": {"electron barrier": {"bar": "missed, with an error in a change of substrate of 0.63 eV, against a bar of 0.40 and 1.31 for predicting no change", "least_change_taken_as_resolved": "0.65 eV"}, "hole barrier": {"bar": "missed, with an error in a change of substrate of 0.80 eV, against a bar of 0.40 and 1.71 for predicting no change", "least_change_taken_as_resolved": "0.8 eV"}}, "failed": {"a barrier's change between two metals on one substrate": "an error of 0.44 eV, against a bar of 0.40 and 0.38 for predicting no change", "work of separation": "an error in a change of 1.04 J/m², against a bar of 0.45 and 0.54 for predicting no change"}}, "known_limit": "Against measurements of liquid metals on crystals with a gap, this method's works of separation did worse than predicting no change. They are those of ideal, clean faces, and can be many times the measured ones, above all on diamond, SiC and nitrides.", "warnings": ["Nothing tests how far the two crystals would react in time, or whether this interface could be grown. Other faces, endings or oxygen contents can give very different values."], "substrate": {"formula": "SnS2", "space_group": "P-3m1", "lattice_lengths_A": [3.664, 3.664, 5.928], "face": "(0001)", "cells_in_the_ending": 1, "outer_planes_before_relaxing": "S, Sn at 1.5 Å, S at 2.9 Å", "on_the_relaxed_bare_face": "each element's outermost atom lies at a depth of 0.0 Å for S and 1.5 Å for Sn", "hse06_gap_eV": 2.28, "r2scan_rvv10_gap_without_spin_orbit_coupling_eV": 1.69, "spin_orbit_coupling_included": true, "bare_ionisation_energy_eV": 7.31, "bare_electron_affinity_eV": 5.03}, "film": {"formula": "YSi", "space_group": "Cmcm", "lattice_lengths_A": [4.276, 10.526, 3.837], "face": "(010)", "cells_in_the_ending": 1, "outer_planes_before_relaxing": "Y, Si at 0.7 Å, Si at 2.3 Å, Y at 3.0 Å", "on_the_relaxed_bare_face": "each element's outermost atom lies at a depth of 0.0 Å for Y and 0.6 Å for Si", "note": "The lattice lengths are the unstrained crystal's, and the bare levels the strained film's.", "bare_work_function_eV": 2.57}, "fit": "3 cells of YSi(010) on 4 of SnS₂(0001), with [001] along [11-20], in 46.5 Å² and 84 atoms; the film is strained by −1.1% and −4.5% in the plane and +0.9% along its normal", "values": {"electron_barrier_eV": 0.31, "hole_barrier_eV": 1.97, "work_of_separation_J_per_m2": 1.89, "shortest_distance_across_A": 2.57, "interface_dipole_eV": -2.77}, "standard_errors": {}, "definitions": {"electron_barrier_eV": "The substrate's conduction edge less the Fermi level.", "hole_barrier_eV": "The Fermi level less the substrate's valence edge.", "work_of_separation_J_per_m2": "The energy to part the interface into two relaxed slabs, with the film still strained.", "shortest_distance_across_A": "The shortest distance between an atom of the substrate and one of the film.", "interface_dipole_eV": "How far joining raises the film's levels against the substrate's, from where a common vacuum level puts them."}, "search": ["the learned potential PET-MAD, with D3's dispersion, relaxed 32 placings, and has a work of separation of 2.05 J/m² for this one", "SnS₂ ends, before relaxing and in one cell of its face, in S, Sn at 1.5 Å, S at 2.9 Å", "YSi ends, before relaxing and in one cell of its face, in Y, Si at 0.7 Å, Si at 2.3 Å, Y at 3.0 Å"], "other_endings": [], "bonding": "shortest distance across 2.57 Å (Y–S, the film's atom first); contacts within 1.17 times their covalent radii and 0.7 Å of both atoms' shortest: Y–S 15.1 per nm² at 2.57–2.97 Å", "structure": {"cell_A": [[3.664, 0.0, 0.0], [0.0, 12.692, 0.0], [0.0, 0.0, 50.4]], "symbols": "S Sn S S Sn S S Sn S S Sn S S Sn S S Sn S S Sn S S Sn S S Sn S S Sn S S Sn S S Sn S S Sn S S Sn S S Sn S S Sn S Y Si Si Y Y Si Si Y Y Si Si Y Y Si Si Y Y Si Si Y Y Si Si Y Y Si Si Y Y Si Si Y Y Si Si Y", "substrate_atoms": 48, "positions_from_the_learned_potential_A": [[1.83, 1.06, 6.8], [0.0, 0.0, 8.27], [3.66, 2.12, 9.73], [1.83, 1.06, 12.73], [0.0, 0.0, 14.19], [0.0, 2.12, 15.66], [1.83, 1.06, 18.66], [0.0, 0.0, 20.12], [0.0, 2.12, 21.58], [1.83, 1.1, 24.52], [3.66, 0.03, 25.88], [3.66, 1.93, 27.67], [0.0, 4.23, 6.8], [1.83, 3.18, 8.27], [1.83, 5.29, 9.73], [3.66, 4.23, 12.73], [1.83, 3.17, 14.19], [1.83, 5.29, 15.66], [3.66, 4.23, 18.66], [1.83, 3.17, 20.12], [1.83, 5.29, 21.58], [3.66, 4.06, 24.6], [1.83, 3.15, 26.08], [1.83, 4.84, 27.95], [1.83, 7.41, 6.8], [0.0, 6.35, 8.27], [3.66, 8.46, 9.73], [1.83, 7.4, 12.73], [0.0, 6.35, 14.19], [0.0, 8.46, 15.66], [1.83, 7.4, 18.66], [0.0, 6.35, 20.12], [0.0, 8.46, 21.58], [1.83, 7.47, 24.47], [3.66, 6.34, 25.97], [3.66, 8.76, 27.56], [0.0, 10.58, 6.8], [1.83, 9.52, 8.27], [1.83, 11.64, 9.73], [3.66, 10.58, 12.73], [1.83, 9.52, 14.19], [1.83, 11.63, 15.66], [3.66, 10.58, 18.66], [1.83, 9.52, 20.12], [1.83, 11.63, 21.58], [3.66, 10.61, 24.51], [1.83, 9.5, 25.9], [1.83, 11.7, 27.56], [1.83, 8.16, 43.6], [3.66, 6.04, 42.93], [1.83, 6.04, 41.36], [0.0, 3.92, 40.63], [1.84, 6.04, 38.35], [0.0, 8.15, 37.64], [1.84, 3.92, 36.05], [0.0, 6.04, 35.34], [1.84, 8.17, 33.08], [0.0, 6.04, 32.41], [1.84, 6.04, 30.89], [0.0, 3.93, 29.74], [1.83, 3.93, 43.6], [3.66, 1.81, 42.93], [1.83, 1.81, 41.36], [0.0, 12.38, 40.63], [1.84, 1.81, 38.35], [0.0, 3.92, 37.64], [1.84, 12.38, 36.05], [0.0, 1.81, 35.34], [1.84, 3.9, 33.01], [0.0, 1.79, 32.28], [1.84, 1.78, 30.76], [0.0, 12.41, 29.61], [1.83, 12.39, 43.6], [3.66, 10.27, 42.93], [1.83, 10.27, 41.36], [0.0, 8.15, 40.63], [1.84, 10.27, 38.35], [0.0, 12.38, 37.64], [1.84, 8.15, 36.05], [0.0, 10.27, 35.34], [1.84, 12.39, 33.0], [0.0, 10.28, 32.34], [1.84, 10.29, 30.8], [0.0, 8.14, 30.05]], "relaxed_positions_A": [[1.83, 1.06, 6.8], [0.0, 0.0, 8.27], [3.66, 2.12, 9.73], [1.83, 1.06, 12.73], [0.0, 0.0, 14.19], [0.0, 2.12, 15.66], [1.83, 1.06, 18.66], [0.0, 0.0, 20.12], [0.0, 2.12, 21.58], [1.83, 1.11, 24.55], [3.66, 0.01, 25.89], [3.66, 1.92, 27.68], [0.0, 4.23, 6.8], [1.83, 3.18, 8.27], [1.83, 5.29, 9.73], [3.66, 4.23, 12.73], [1.83, 3.17, 14.19], [1.83, 5.29, 15.66], [3.66, 4.23, 18.66], [1.83, 3.17, 20.12], [1.83, 5.29, 21.58], [3.66, 4.01, 24.59], [1.83, 3.15, 26.12], [1.83, 4.9, 27.95], [1.83, 7.41, 6.8], [0.0, 6.35, 8.27], [3.66, 8.46, 9.73], [1.83, 7.4, 12.73], [0.0, 6.35, 14.19], [0.0, 8.46, 15.66], [1.83, 7.4, 18.66], [0.0, 6.35, 20.12], [0.0, 8.46, 21.58], [1.83, 7.45, 24.46], [3.66, 6.31, 25.91], [3.66, 8.6, 27.55], [0.0, 10.58, 6.8], [1.83, 9.52, 8.27], [1.83, 11.64, 9.73], [3.66, 10.58, 12.73], [1.83, 9.52, 14.19], [1.83, 11.63, 15.66], [3.66, 10.58, 18.66], [1.83, 9.52, 20.12], [1.83, 11.63, 21.58], [3.66, 10.6, 24.53], [1.83, 9.49, 25.95], [1.83, 11.66, 27.58], [1.83, 8.18, 43.7], [3.66, 6.06, 43.03], [1.83, 6.06, 41.46], [-0.0, 3.94, 40.73], [1.83, 6.06, 38.45], [0.0, 8.17, 37.74], [1.83, 3.94, 36.15], [0.0, 6.06, 35.44], [1.83, 8.19, 33.15], [0.0, 6.05, 32.48], [1.83, 6.07, 30.94], [0.0, 3.95, 29.78], [1.83, 3.95, 43.7], [3.66, 1.83, 43.03], [1.83, 1.83, 41.46], [-0.0, 12.4, 40.73], [1.83, 1.83, 38.45], [0.0, 3.94, 37.74], [1.83, 12.4, 36.15], [0.0, 1.83, 35.44], [1.83, 3.92, 33.11], [0.0, 1.82, 32.38], [1.83, 1.81, 30.84], [0.0, 12.43, 29.69], [1.83, 12.41, 43.7], [3.66, 10.29, 43.03], [1.83, 10.29, 41.46], [-0.0, 8.17, 40.73], [1.83, 10.29, 38.45], [0.0, 12.4, 37.74], [1.83, 8.17, 36.15], [0.0, 10.29, 35.44], [1.83, 12.41, 33.1], [0.0, 10.3, 32.44], [1.83, 10.33, 30.89], [0.0, 8.19, 30.09]], "largest_force_eV_per_A": 0.031}, "run_times": ["structure search with the learned potential PET-MAD and D3 (84 atoms): 79 s on 16 vCPUs (Intel Xeon).", "r²SCAN+rVV10 potentials and edges of a bulk crystal in our DFT code (3 atoms): 4 s on 16 vCPUs (AMD EPYC).", "HSE06 band edges of a bulk crystal in our DFT code (3 atoms): 7 s on 16 vCPUs (Intel Xeon).", "r²SCAN+rVV10 relaxation of a slab in our DFT code, 2 runs (36 to 84 atoms): 73 to 982 s each on 16 vCPUs (Intel Xeon).", "r²SCAN+rVV10 single point of a slab in our DFT code, 2 runs (36 to 84 atoms): 224 to 1,710 s each on 16 vCPUs (Intel Xeon).", "r²SCAN+rVV10 relaxation of a slab in our DFT code (48 atoms): 29 s on 16 vCPUs (Intel Xeon).", "r²SCAN+rVV10 single point of a slab in our DFT code (48 atoms): 63 s on 16 vCPUs (Intel Xeon)."]}